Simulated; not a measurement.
{"series": "Wet etching by OH⁻, with 1 further water molecule: Ge(SiH₃)–SiH₃, with H or OH on the centre", "what_changes": "the number of OH groups on the centre", "about": "These values are gathered from the members' own records, and the series may have further members that aren't given here. A pair of members is compared in the methods that have both. The methods disagree on it if two put it in opposite orders, each by more than any stated margin, and it's otherwise too close to tell if one is within that margin. Signs are counted likewise. A percentage is null where the mean size is within the margin. Agreement between methods doesn't show that they're right.", "quantities": [{"quantity": "the free-energy barrier at 25 °C, in kJ/mol, as the largest rise from the separate reactants, their complex or an intermediate", "methods_and_checks": ["Each cluster is a free molecule, whose name gives the bond that breaks after a dash, or as atoms 1 and 2 of its SMILES, and one step's rate isn't a film's etch rate. The functionals' values are def2-TZVPD single points by PySCF 2.15.1, in SMD water unless another continuum is named, on B3LYP-D4's structures, which a learned potential proposed, and with B3LYP-D4's vibrations. Any CCSD(T) is Psi4 1.11's DLPNO, with MP2's correction to the basis limit and ωB97M-V's solvation. The separate reactants are the cluster alone, and the etchant with its waters, each at 1 mol/L but for water, which is pure. Every method's barrier is along the path whose top is the lowest found by ωB97M-V, though it may start from a minimum beside that path, and every method's highest free energy is on that same path, which needn't be the lowest by the other methods. These calculations missed their check against measurements. ωB97M-V's barriers are 13 kJ/mol (17%) off on average for molecules in water, and order 49 of 53 clearly different pairs rightly, but its differences are about as far off as the measured ones are large. Against films' etch rates it's 27 kJ/mol (30%) off for Si, Ge and their compounds, and 44 (54%) too low for metals' oxides. It orders only 24 of 35 clear pairs of films rightly, and wrongly makes nitride faster than silica in dilute HF, and Ge slower than Si in H₂O₂.", "The continuum alone hydrates a small ion too weakly, so with few waters the separate reactants lie too high, by tens of kJ/mol where there are none, and the levels above them are too low. The barrier can still be much higher, with so little water to carry a proton or hydrate the group that leaves.", "Water's own path also runs in such a bath, so a barrier above water's doesn't mean that this etchant slows the step."], "members": [{"member": "GeH₂(SiH₃)–SiH₃", "note": "Direct.", "ωB97M-V": 96.7, "PBE0-D3(BJ)": 92.3, "r²SCAN-D4": 83.3, "LC-ωPBE-D3(BJ)": 105.6, "CCSD(T)": 101.8, "ωB97M-V in C-PCM": 80.3}, {"member": "Ge(SiH₃)(OH)₂–SiH₃", "note": "Associative.", "ωB97M-V": 59.1, "PBE0-D3(BJ)": 65.0, "r²SCAN-D4": 69.1, "LC-ωPBE-D3(BJ)": 72.4, "CCSD(T)": 71.0, "ωB97M-V in C-PCM": 51.2}], "agreement": {"margin": 4.0, "all methods": {"on_each_member's_sign": {"agree": 2, "disagree": 0}, "on_each_pair's_order": {"agree": 1, "disagree": 0}}, "PBE0-D3(BJ) against ωB97M-V": {"on_each_member's_sign": {"agree": 2, "disagree": 0}, "on_each_pair's_order": {"agree": 1, "disagree": 0}, "mean_difference": 0.75, "mean_absolute_difference_as_percent_of_the_mean_size": 6.6, "mean_absolute_difference_in_changes_between_members_as_percent_of_their_mean_size": 27.4}, "r²SCAN-D4 against ωB97M-V": {"on_each_member's_sign": {"agree": 2, "disagree": 0}, "on_each_pair's_order": {"agree": 1, "disagree": 0}, "mean_difference": -1.7, "mean_absolute_difference_as_percent_of_the_mean_size": 15.0, "mean_absolute_difference_in_changes_between_members_as_percent_of_their_mean_size": 62.2}, "LC-ωPBE-D3(BJ) against ωB97M-V": {"on_each_member's_sign": {"agree": 2, "disagree": 0}, "on_each_pair's_order": {"agree": 1, "disagree": 0}, "mean_difference": 11.1, "mean_absolute_difference_as_percent_of_the_mean_size": 14.2, "mean_absolute_difference_in_changes_between_members_as_percent_of_their_mean_size": 11.7}, "CCSD(T) against ωB97M-V": {"on_each_member's_sign": {"agree": 2, "disagree": 0}, "on_each_pair's_order": {"agree": 1, "disagree": 0}, "mean_difference": 8.5, "mean_absolute_difference_as_percent_of_the_mean_size": 10.9, "mean_absolute_difference_in_changes_between_members_as_percent_of_their_mean_size": 18.1}, "ωB97M-V in C-PCM against ωB97M-V": {"on_each_member's_sign": {"agree": 2, "disagree": 0}, "on_each_pair's_order": {"agree": 1, "disagree": 0}, "mean_difference": -12.2, "mean_absolute_difference_as_percent_of_the_mean_size": 15.6, "mean_absolute_difference_in_changes_between_members_as_percent_of_their_mean_size": 22.6}}}, {"quantity": "the path's highest free energy above the separate reactants at 25 °C, in kJ/mol", "methods_and_checks": ["Each cluster is a free molecule, whose name gives the bond that breaks after a dash, or as atoms 1 and 2 of its SMILES, and one step's rate isn't a film's etch rate. The functionals' values are def2-TZVPD single points by PySCF 2.15.1, in SMD water unless another continuum is named, on B3LYP-D4's structures, which a learned potential proposed, and with B3LYP-D4's vibrations. Any CCSD(T) is Psi4 1.11's DLPNO, with MP2's correction to the basis limit and ωB97M-V's solvation. The separate reactants are the cluster alone, and the etchant with its waters, each at 1 mol/L but for water, which is pure. Every method's barrier is along the path whose top is the lowest found by ωB97M-V, though it may start from a minimum beside that path, and every method's highest free energy is on that same path, which needn't be the lowest by the other methods. These calculations missed their check against measurements. ωB97M-V's barriers are 13 kJ/mol (17%) off on average for molecules in water, and order 49 of 53 clearly different pairs rightly, but its differences are about as far off as the measured ones are large. Against films' etch rates it's 27 kJ/mol (30%) off for Si, Ge and their compounds, and 44 (54%) too low for metals' oxides. It orders only 24 of 35 clear pairs of films rightly, and wrongly makes nitride faster than silica in dilute HF, and Ge slower than Si in H₂O₂.", "The continuum alone hydrates a small ion too weakly, so with few waters the separate reactants lie too high, by tens of kJ/mol where there are none, and the levels above them are too low. The barrier can still be much higher, with so little water to carry a proton or hydrate the group that leaves.", "Water's own path also runs in such a bath, so a barrier above water's doesn't mean that this etchant slows the step."], "members": [{"member": "GeH₂(SiH₃)–SiH₃", "ωB97M-V": 96.7, "PBE0-D3(BJ)": 92.3, "r²SCAN-D4": 83.3, "LC-ωPBE-D3(BJ)": 105.6, "CCSD(T)": 101.8, "ωB97M-V in C-PCM": 80.3}, {"member": "Ge(SiH₃)(OH)₂–SiH₃", "ωB97M-V": 50.1, "PBE0-D3(BJ)": 50.8, "r²SCAN-D4": 50.4, "LC-ωPBE-D3(BJ)": 64.1, "CCSD(T)": 56.7, "ωB97M-V in C-PCM": 29.1}], "agreement": {"margin": 4.0, "all methods": {"on_each_member's_sign": {"agree": 2, "disagree": 0}, "on_each_pair's_order": {"agree": 1, "disagree": 0}}, "PBE0-D3(BJ) against ωB97M-V": {"on_each_member's_sign": {"agree": 2, "disagree": 0}, "on_each_pair's_order": {"agree": 1, "disagree": 0}, "mean_difference": -1.85, "mean_absolute_difference_as_percent_of_the_mean_size": 3.5, "mean_absolute_difference_in_changes_between_members_as_percent_of_their_mean_size": 10.9}, "r²SCAN-D4 against ωB97M-V": {"on_each_member's_sign": {"agree": 2, "disagree": 0}, "on_each_pair's_order": {"agree": 1, "disagree": 0}, "mean_difference": -6.55, "mean_absolute_difference_as_percent_of_the_mean_size": 9.3, "mean_absolute_difference_in_changes_between_members_as_percent_of_their_mean_size": 29.4}, "LC-ωPBE-D3(BJ) against ωB97M-V": {"on_each_member's_sign": {"agree": 2, "disagree": 0}, "on_each_pair's_order": {"agree": 1, "disagree": 0}, "mean_difference": 11.4, "mean_absolute_difference_as_percent_of_the_mean_size": 15.6, "mean_absolute_difference_in_changes_between_members_as_percent_of_their_mean_size": 10.9}, "CCSD(T) against ωB97M-V": {"on_each_member's_sign": {"agree": 2, "disagree": 0}, "on_each_pair's_order": {"agree": 1, "disagree": 0}, "mean_difference": 5.85, "mean_absolute_difference_as_percent_of_the_mean_size": 8.0, "mean_absolute_difference_in_changes_between_members_as_percent_of_their_mean_size": 3.2}, "ωB97M-V in C-PCM against ωB97M-V": {"on_each_member's_sign": {"agree": 2, "disagree": 0}, "on_each_pair's_order": {"agree": 1, "disagree": 0}, "mean_difference": -18.7, "mean_absolute_difference_as_percent_of_the_mean_size": 25.5, "mean_absolute_difference_in_changes_between_members_as_percent_of_their_mean_size": 9.9}}}]}